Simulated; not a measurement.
{"series": "Wet etching of Si(OSiH₃)₂(OH)–F, with 3 further water molecules", "what_changes": "the etchant", "about": "These values are gathered from the members' own records, and the series may have further members that aren't given here. A pair of members is compared in the methods that have both. The methods disagree on it if two put it in opposite orders, each by more than any stated margin, and it's otherwise too close to tell if one is within that margin. Signs are counted likewise. A percentage is null where the mean size is within the margin. Agreement between methods doesn't show that they're right.", "quantities": [{"quantity": "the free-energy barrier at 25 °C, in kJ/mol, as the largest rise from the separate reactants, their complex or an intermediate", "methods_and_checks": ["Each cluster is a free molecule, whose name gives the bond that breaks after a dash, or as atoms 1 and 2 of its SMILES, and one step's rate isn't a film's etch rate. The functionals' values are def2-TZVPD single points by PySCF 2.15.1, in SMD water unless another continuum is named, on B3LYP-D4's structures, which a learned potential proposed, and with B3LYP-D4's vibrations. Any CCSD(T) is Psi4 1.11's DLPNO, with MP2's correction to the basis limit and ωB97M-V's solvation. The separate reactants are the cluster alone, and the etchant with its waters, each at 1 mol/L but for water, which is pure. Every method's barrier is along the path whose top is the lowest found by ωB97M-V, though it may start from a minimum beside that path, and every method's highest free energy is on that same path, which needn't be the lowest by the other methods. These calculations missed their check against measurements. ωB97M-V's barriers are 13 kJ/mol (17%) off on average for molecules in water, and order 49 of 53 clearly different pairs rightly, but its differences are about as far off as the measured ones are large. Against films' etch rates it's 27 kJ/mol (30%) off for Si, Ge and their compounds, and 44 (54%) too low for metals' oxides. It orders only 24 of 35 clear pairs of films rightly, and wrongly makes nitride faster than silica in dilute HF, and Ge slower than Si in H₂O₂.", {"for": ["OH⁻", "H₃O⁺ (hydrolysis)", "water, helped by HF"], "about": "Water's own path also runs in such a bath, so a barrier above water's doesn't mean that this etchant slows the step."}, {"for": ["H₃O⁺ (hydrolysis)"], "about": "H₃O⁺ has to stay beside the bond, and one of its own few waters attacks, so its barrier is probably higher than in a bath. "}], "members": [{"member": "water", "note": "Associative.", "ωB97M-V": 64.7, "PBE0-D3(BJ)": 63.3, "r²SCAN-D4": 54.8, "LC-ωPBE-D3(BJ)": 62.4, "ωB97M-V in C-PCM": 76.2}, {"member": "OH⁻", "note": "Associative.", "ωB97M-V": 61.2, "PBE0-D3(BJ)": 64.7, "r²SCAN-D4": 57.0, "LC-ωPBE-D3(BJ)": 64.9, "CCSD(T)": 70.5, "ωB97M-V in C-PCM": 51.8}, {"member": "H₃O⁺ (hydrolysis)", "note": "Associative.", "PBE0-D3(BJ)": 94.7, "r²SCAN-D4": 86.6, "LC-ωPBE-D3(BJ)": 92.3, "ωB97M-V in C-PCM": 95.3}, {"member": "water, helped by HF", "note": "Associative.", "ωB97M-V": 75.7, "PBE0-D3(BJ)": 77.8, "r²SCAN-D4": 67.8, "LC-ωPBE-D3(BJ)": 78.1, "ωB97M-V in C-PCM": 87.9}]}, {"quantity": "the path's highest free energy above the separate reactants at 25 °C, in kJ/mol", "methods_and_checks": ["Each cluster is a free molecule, whose name gives the bond that breaks after a dash, or as atoms 1 and 2 of its SMILES, and one step's rate isn't a film's etch rate. The functionals' values are def2-TZVPD single points by PySCF 2.15.1, in SMD water unless another continuum is named, on B3LYP-D4's structures, which a learned potential proposed, and with B3LYP-D4's vibrations. Any CCSD(T) is Psi4 1.11's DLPNO, with MP2's correction to the basis limit and ωB97M-V's solvation. The separate reactants are the cluster alone, and the etchant with its waters, each at 1 mol/L but for water, which is pure. Every method's barrier is along the path whose top is the lowest found by ωB97M-V, though it may start from a minimum beside that path, and every method's highest free energy is on that same path, which needn't be the lowest by the other methods. These calculations missed their check against measurements. ωB97M-V's barriers are 13 kJ/mol (17%) off on average for molecules in water, and order 49 of 53 clearly different pairs rightly, but its differences are about as far off as the measured ones are large. Against films' etch rates it's 27 kJ/mol (30%) off for Si, Ge and their compounds, and 44 (54%) too low for metals' oxides. It orders only 24 of 35 clear pairs of films rightly, and wrongly makes nitride faster than silica in dilute HF, and Ge slower than Si in H₂O₂.", {"for": ["OH⁻", "H₃O⁺ (hydrolysis)", "water, helped by HF"], "about": "Water's own path also runs in such a bath, so a barrier above water's doesn't mean that this etchant slows the step."}, {"for": ["H₃O⁺ (hydrolysis)"], "about": "H₃O⁺ has to stay beside the bond, and one of its own few waters attacks, so its barrier is probably higher than in a bath. "}], "members": [{"member": "water", "ωB97M-V": 64.7, "PBE0-D3(BJ)": 63.3, "r²SCAN-D4": 54.8, "LC-ωPBE-D3(BJ)": 62.4, "ωB97M-V in C-PCM": 76.2}, {"member": "OH⁻", "ωB97M-V": 32.3, "PBE0-D3(BJ)": 36.1, "r²SCAN-D4": 26.6, "LC-ωPBE-D3(BJ)": 39.9, "CCSD(T)": 41.6, "ωB97M-V in C-PCM": 23.4}, {"member": "H₃O⁺ (hydrolysis)", "PBE0-D3(BJ)": 94.7, "r²SCAN-D4": 86.6, "LC-ωPBE-D3(BJ)": 92.3, "ωB97M-V in C-PCM": 95.3}, {"member": "water, helped by HF", "ωB97M-V": 75.7, "PBE0-D3(BJ)": 77.8, "r²SCAN-D4": 67.8, "LC-ωPBE-D3(BJ)": 78.1, "ωB97M-V in C-PCM": 87.9}]}]}